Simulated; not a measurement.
{"formula": "LiGd4AuO8", "space_group": "Cmmm", "property": "magnetic ground state among collinear orders", "method": {"name": "r²SCAN", "program": "dft", "known_error": "On compounds whose moments are Gd's in our tests, it told rightly whether a magnet has a net moment or is an antiferromagnet in 74 of 88, and gave a net moment to 14 of the 68 antiferromagnets. Its competing phases and elements may have used any of our builds. Put on one zero, their energies agreed within 0.13 meV per atom in nine of ten, but about one magnetic run in fifty ended in another state."}, "notes": ["The moments are spins alone, and a site's is that within a sphere whose radius is about 0.4 of its atom's shortest bond.", "A label such as Gd1 counts that element's sites, in the structure's order.", "The values with spin–orbit coupling rest on a further run, with no atom moved and the spins started along c. All the others leave it out.", "The gap in r²SCAN is typically 20 to 30% too narrow, by our tests."], "caution": "Some of these results are doubtful; see the notes after them.", "values": {"magnetic_order": "antiferromagnetic", "kind_of_order_is_decided_in_this_method": true, "net_moment_μB_per_formula_unit": 0.0, "site_moments_μB": {"Gd1": [6.85, -6.85], "Gd2": [6.86, -6.86]}, "with_spin_orbit": {"sizes_of_spin_moments_μB": {"Gd": 6.83}}, "without_it_on_the_same_k_points": {"sizes_of_spin_moments_μB": {"Gd": 6.85}}, "list_of_orders": [{"order": "the ground state's order (spins opposed in all of the Gd1–Gd1 pairs at 3.56 Å, all of the Gd2–Gd2 pairs at 3.57 Å, all at 3.63 Å, all of the Gd1–Gd2 pairs at 3.64 Å and all at 5.31 Å)", "energy_meV_per_magnetic_atom": -4.6}, {"order": "spins opposed in none of the Gd1–Gd1 pairs at 3.56 Å, none of the Gd2–Gd2 pairs at 3.57 Å, all at 3.63 Å, all of the Gd1–Gd2 pairs at 3.64 Å and none at 5.31 Å", "energy_meV_per_magnetic_atom": -4.3}, {"order": "spins opposed in all of the Gd1–Gd1 pairs at 3.56 Å, all of the Gd2–Gd2 pairs at 3.57 Å, all at 3.63 Å, half of the Gd1–Gd2 pairs at 3.64 Å and half at 5.31 Å", "energy_meV_per_magnetic_atom": -3.8}, {"order": "parallel spins", "energy_meV_per_magnetic_atom": 0}]}, "structure": {"cell": {"a": 5.569, "b": 11.803, "c": 5.569}, "sites": [["Li", "2a", 0, 0, 0], ["Gd", "4i", 0, 0.3492, 0], ["Gd", "4j", 0, 0.1512, 0.5], ["Au", "2c", 0.5, 0, 0.5], ["O", "8m", 0.25, 0.25, 0.2496], ["O", "8o", 0.2479, 0, 0.2479]], "relaxed_in": "r²SCAN", "starting_structure": "a guess, made by putting other elements into another crystal's structure, and relaxing or resizing it with learned potentials"}, "ground_state": {"method": "r²SCAN", "program": "dft", "energy_above_hull_meV_per_atom": 15}, "notes_on_the_results": {"notes": ["By their coarse meshes of k-points, the list's energies can be several meV off.", "Spins are opposed in all of the Gd1–Gd1 pairs at 3.56 Å and in all of the Gd2–Gd2 pairs at 3.57 Å. The spins form alternating (010) layers, 2.3 to 3.6 Å apart. The pairs that O bridges at over 140° are Gd–O–Gd at 5.31 Å (179°), all opposed.", "This is the lowest state found from 26 collinear starts. The list's distances and energies, per Gd, are from rougher runs with fewer k-points, on the structure relaxed from parallel spins. With the full k-points, and relaxed only where that promised a gain, this state lies 4.6 meV per Gd below parallel spins. Relaxing this order promised next to no gain, so its structure is the one to which the parallel start relaxed. The list leaves out further states, from −3.7 up."]}}